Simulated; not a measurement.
{"property": "energy of a planar fault in a random alloy", "host": "Mo", "host_structure": "bcc", "alloy": "Mo(1−x)Re(x) at x = 0.167", "fault": "midpoint of the slip by 1/2[1 -1 1] on (1 1 0)", "series": ["The midpoint of the slip by 1/2[1 -1 1] on (1 1 0) in bcc Mo(1−x)Re(x)"], "definition": "The energy is the excess over the same cell before it slips, for each unit of area. The midpoint lies at or near the top of the slip's barrier. It's the mean over six planes, each slipped in turn, with no atoms changing places, and so with no segregation. The alloy is taken as random, in the host's structure, and needn't be stable so.", "method": "r²SCAN, with plane waves and PAW, in a leaning periodic cell of 72 atoms with no vacuum, and one fault in its 13 Å. The cell is a special quasirandom one of our own making, with as many guests in each plane, annealed so that their pairs, and the changes in those on slipping, are near a random alloy's. Its volume and atoms were relaxed. After each slip the atoms and the cell's height relaxed again, with each atomic plane's centre held sideways. The plane waves faded out smoothly about a cutoff of 450 eV, with Gaussian smearing of 0.2 eV, and energies are taken to zero width. It was relaxed on 3×3×2 k-points, and its energy is on 6×5×4. The DFT code's search for lower electronic states ran on each final structure, on the coarser mesh, and included magnetic ones. PBEsol and RPBE repeated every slip as single points on r²SCAN's structures, at 330 and 330 eV. The structures were scaled by 0.993 for PBEsol and 1.008 for RPBE, which brings the pure host to that functional's own volume. There is no spin–orbit coupling, and no vibration or temperature. r²SCAN took 3 such cells, from different seeds, and the energy is their mean. The other methods took the first alone, and add r²SCAN's change from that to the mean. The details below are the first's.", "known_errors": "The energy of slip hasn't been checked against measurements. Denser k-meshes moved three metallic alloys' energies by about 2 mJ/m² or less, which is up to a third of a small one. Six pure metals in this short cell were within 3 mJ/m² of their own records, which is 16% for Ag. Dilute cells from different seeds can be alike, and then understate the error. ", "fault_energy_mJ_per_m2": {"r2SCAN": 1371, "PBEsol": 1296, "RPBE": 1192}, "agreement": "The methods agree on the sign. They span 179, or 14% of their mean size.", "by_cell_r2SCAN_mJ_per_m2": [1370, 1373, 1371], "by_slip_mJ_per_m2": {"r2SCAN": [1374, 1369, 1354, 1371, 1369, 1384], "PBEsol": [1297, 1294, 1281, 1295, 1294, 1307], "RPBE": [1194, 1190, 1176, 1192, 1190, 1203]}, "standard_deviation_of_single_slips_r2SCAN_mJ_per_m2": 9.8, "at_the_fault_r2SCAN": {"on_the_coarser_mesh_mJ_per_m2": 1346, "expansion_along_the_normal_ang": 0.16, "bonds_across_a_plane": {"Mo–Mo": {"count": 16.7, "mean_ang": 2.767}, "Mo–Re": {"count": 6.7, "mean_ang": 2.769}, "Re–Re": {"count": 0.7, "mean_ang": 2.759}}}, "before_the_slip_r2SCAN": {"a_ang": 3.141, "a_over_the_host's": 0.9968, "bonds_in_the_cell": {"Mo–Mo": {"count": 200.0, "mean_ang": 2.72}, "Mo–Re": {"count": 80.0, "mean_ang": 2.719}, "Re–Re": {"count": 8.0, "mean_ang": 2.73}}, "mean_bader_charges_e": {"Mo": 0.13, "Re": -0.67}, "cell_ang": [[7.253, -5.129, 0.0], [1.813, 10.258, 0.0], [0.0, 0.0, 13.325]], "atoms_ang": ["Mo 0.902 1.270 1.097", "Mo 7.260 -1.269 1.111", "Mo 3.622 1.267 1.097", "Mo 2.718 3.845 1.113", "Re 6.339 1.278 1.101", "Mo 5.445 3.839 1.125", "Re 1.812 6.423 1.137", "Mo 8.152 3.840 1.107", "Mo 4.539 6.422 1.124", "Mo 1.808 -1.291 1.099", "Mo 5.446 -3.839 1.106", "Mo 4.536 -1.272 1.103", "Re -0.005 -0.012 3.318", "Mo 6.347 -2.565 3.331", "Mo 2.720 0.000 3.332", "Mo 1.803 2.543 3.324", "Mo 5.454 0.025 3.336", "Mo 4.541 2.564 3.320", "Mo 0.899 5.129 3.327", "Re 7.260 2.575 3.329", "Mo 3.620 5.119 3.336", "Mo 2.713 7.695 3.344", "Mo 6.356 5.131 3.336", "Mo 3.631 -2.550 3.341", "Mo 0.902 1.269 5.562", "Mo 7.246 -1.293 5.557", "Mo 3.631 1.289 5.561", "Mo 2.714 3.834 5.541", "Mo 6.355 1.291 5.553", "Re 5.442 3.838 5.528", "Mo 1.809 6.421 5.538", "Re 8.169 3.848 5.560", "Mo 4.535 6.411 5.549", "Mo 1.806 -1.260 5.568", "Mo 5.443 -3.868 5.550", "Mo 4.538 -1.271 5.565", "Re -0.011 0.010 7.803", "Mo 6.349 -2.566 7.781", "Re 2.721 0.001 7.778", "Mo 1.804 2.558 7.787", "Mo 5.447 0.007 7.782", "Mo 4.532 2.560 7.771", "Mo 0.914 5.136 7.770", "Mo 7.252 2.575 7.766", "Mo 3.625 5.114 7.749", "Mo 2.718 7.703 7.760", "Mo 6.350 5.116 7.760", "Mo 3.633 -2.569 7.771", "Mo 0.921 1.274 10.001", "Re 7.247 -1.293 9.990", "Mo 3.633 1.290 10.000", "Mo 2.720 3.846 10.003", "Mo 6.346 1.281 10.000", "Mo 5.452 3.864 10.001", "Mo 1.803 6.396 9.988", "Mo 8.162 3.846 9.991", "Mo 4.531 6.410 9.981", "Mo 1.808 -1.293 9.990", "Re 5.443 -3.837 9.999", "Mo 4.519 -1.275 9.985", "Mo -0.005 0.001 12.201", "Mo 6.348 -2.562 12.206", "Re 2.720 0.004 12.209", "Mo 1.816 2.578 12.211", "Mo 5.440 -0.018 12.202", "Mo 4.535 2.557 12.226", "Mo 0.907 5.142 12.225", "Mo 7.252 2.548 12.226", "Mo 3.627 5.145 12.236", "Mo 2.722 7.701 12.216", "Mo 6.341 5.123 12.218", "Re 3.633 -2.571 12.204"]}, "run_times": ["r²SCAN relaxation of the perfect crystal, in the DFT code (1 atoms): 13 s on 8 vCPUs (AMD EPYC).", "r²SCAN relaxation and single point of the perfect alloy, in the DFT code, 3 runs (72 atoms): 586 to 997 s each on 16 vCPUs (AMD EPYC).", "r²SCAN relaxation and single point of the alloy, slipped on one plane, in the DFT code, 18 runs (72 atoms): 604 to 998 s each on 16 vCPUs (AMD EPYC).", "PBEsol search for the perfect crystal's volume, in the DFT code (1 atoms): 5 s on 8 vCPUs (AMD EPYC).", "PBEsol single points on r²SCAN's structures, in the DFT code, 7 runs (72 atoms): 167 to 252 s each on 16 vCPUs (AMD EPYC).", "RPBE search for the perfect crystal's volume, in the DFT code (1 atoms): 6 s on 8 vCPUs (AMD EPYC).", "RPBE single points on r²SCAN's structures, in the DFT code, 7 runs (72 atoms): 172 to 203 s each on 16 vCPUs (AMD EPYC)."]}